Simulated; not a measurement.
{"what": "One Ar atom of 25 eV hits amorphous SiO₂ with 2.1 OSiMe₃ and 2.1 OH per nm², along the normal, as an ion from a plasma would", "aimed_at": "point 1 of an evenly scattered sequence", "series": "Other records change one of the energy, the projectile, the angle, the aim and the surface.", "method": "Born–Oppenheimer dynamics on r²SCAN forces from plane-wave PAW DFT in VASP, at a cutoff of 400 eV, with the PAW files O_GW_new, Si_GW, H_GW, C_GW_new and Ar_GW, the Γ point, Gaussian smearing of 0.08 eV and no dipole correction. Our script moved the atoms by velocity Verlet, with a varying time step. The slab was relaxed in r²SCAN, to forces of 0.09 eV/Å, and starts at rest, with no thermal or zero-point motion. The Ar arrives as a neutral atom with 25 eV far from the surface, and stands for an ion that has been neutralised on its way in. The atoms at the slab's back are on weak springs, with friction and a mass of at least 16 daltons, so that they take up the shock as a deep solid would. Atoms over 4.8 Å to the side of the first contact have a weaker friction, which takes up what would have spread sideways, unless the projectile has touched them or they're off their sites. Spin-polarised states are tried as atoms come loose. They're also tried every 70 steps while a bond is broken. If a trial's state is lower, and the atom or group that gains the moment is loose, that gets the difference back as motion, having been pulled back by too high a state. Otherwise the difference is lost. Whatever comes clear of the slab is taken out of the cell, and its energy is corrected for the rest of its way by calculating it and the slab apart. The run ends 60 fs after the last atom had 1 eV or was on its way out, or at a limit of time or steps. It goes on for up to 510 fs after the hardest collision while a halogen, or a projectile heavier than He, is driven in and most of the energy is potential, since it may then rebound. If a bond has changed, an atom other than H is over 2 Å from its place, or the slab has gained or lost an atom, it's then relaxed with its back held, which is a sudden quench.", "surface": "The slab was cut from a glass that the learned potential PET-MAD-S 1.6 quenched from the melt, and that r²SCAN+rVV10 relaxed to zero stress. Its lower part is held, and the cut bonds there are capped with H or OH. That potential chose which silanols to condense, and annealed the top, and r²SCAN+rVV10 then chose among several forms. SiMe₃ took the place of H in half of the silanols. This is one patch of 1.5 nm² of one glass, whose sites differ from each other and from other patches'. It has strained small rings, and hollows about 5 Å deep. The cell is Si₃₂C₉O₆₀H₃₆, over 145 Å², and 13.5 Å thick. Here only 19 atoms count as its back, and the rest are free.", "known_errors": "This is one trajectory, and no yield or mean. The first collision changes smoothly with the aim and the energy, but what leaves and what damage stays can change wholly with a shift of a few tenths of an Å, as a real surface's vibrations would bring. The surface is undamaged, where one under a plasma is soon disordered. The electrons stay in their ground state, so an ion's neutralisation energy and any heating of the electrons are left out. Along the part of its path that lies no more than 1 Å outside the slab, Lindhard and Scharff's formula puts the projectile's loss to them at 2.1 eV (9% of its energy), which is only a rough guide for so slow an atom, and ignores the slab's gap, which should lessen it. The usual cells' sizes and frictions were tested with the learned potential NEP89 and a ZBL repulsion, on 780 impacts of Ar at 25 to 75 eV on 13 surfaces, against cells of about 800 to 1,500 atoms, which for the amorphous ones were wider but no deeper. The projectile's fate was the same in 97%, and the energy that it kept differed by a mean 0.4% of the impact's. Where either cell lost an atom off its top, both lost as many in about 70%. The counts of broken bonds differed by 28% of their mean. This sort of impact hasn't been checked against measurements.", "doubts": ["Some of these results are doubtful; see the notes after them."], "depths": "Depths count down from the host's top, which is the highest atom of its own elements in the slab at rest, outside any loose molecule, and are negative above that. Bonds are judged by distance.", "first_atoms_near_the_line_of_flight_in_r²SCAN": [{"atom": "H", "depth_Å": -1.47, "off_the_line_by_Å": 1.65, "bonded_to": "1 C", "its_shortest_bond_Å": 1.1, "Bader_charge_e": -0.03}, {"atom": "O", "depth_Å": 1.25, "off_the_line_by_Å": 0.92, "bonded_to": "2 Si", "its_shortest_bond_Å": 1.62, "Bader_charge_e": -1.62}, {"atom": "H", "depth_Å": 1.61, "off_the_line_by_Å": 1.3, "bonded_to": "1 O", "its_shortest_bond_Å": 0.98, "Bader_charge_e": 0.7}, {"atom": "Si", "depth_Å": 2.56, "off_the_line_by_Å": 1.21, "bonded_to": "4 O", "its_shortest_bond_Å": 1.61, "Bader_charge_e": 3.22}], "outcome_in_r²SCAN": "The Ar hasn't left by the end, when it's 0.7 Å beneath the host's top, with 0.9 eV of kinetic energy. Once relaxed it lies 2.1 Å beneath the host's top, 2.56 Å from the nearest H. Nothing leaves within 357 fs. Once relaxed, atoms of the slab that have moved by over 1 Å: 1 Si, 5 C, 2 O and 21 H (the deepest began 3.2 Å beneath the host's top), of which 7 took a like atom's place (7 with no change of bonds, as when a group turns). The furthest move is 3.56 Å. Bonds between its remaining atoms that are broken: 1 Si–O. New ones: 1 Si–O (1.75 Å).", "the_trajectory_in_r²SCAN": {"fs": 357, "steps": 284, "the_projectile's_greatest_depth_Å": 3.6, "its_closest_approaches_Å": {"C": 2.65, "H": 1.84, "O": 1.77, "Si": 2.26}, "greatest_kinetic_energy_of_one_of_the_slab's_atoms_eV": {"O": {"in_the_trajectory": 6.67, "from_a_head-on_collision_of_two_free_atoms": 20.42}, "Si": {"in_the_trajectory": 2.39, "from_a_head-on_collision_of_two_free_atoms": 24.24}, "H": {"in_the_trajectory": 1.14, "from_a_head-on_collision_of_two_free_atoms": 2.4}, "C": {"in_the_trajectory": 1.95, "from_a_head-on_collision_of_two_free_atoms": 17.77}}, "where_the_energy_is_at_the_end_eV": {"the_motion_of_all_that_left": 0.0, "the_motion_of_all_that_stayed": 8.91, "potential_energy": 11.09, "taken_up_by_friction": 6.32, "lost_by_the_total's_error": -1.32}, "some_steps": {"columns": ["fs", "the projectile's depth, Å", "its kinetic energy, eV", "its nearest atom, Å", "the slab's kinetic energy, eV", "the potential energy, eV"], "rows": [[1.2, -3.97, 25.02, "H 3.00", 0.0, -0.02], [7.1, -3.32, 24.96, "H 2.49", 0.0, 0.02], [13.0, -2.67, 24.68, "H 2.08", 0.01, 0.29], [19.0, -2.03, 23.97, "H 1.85", 0.09, 0.9], [25.0, -1.38, 23.18, "H 1.97", 0.43, 1.35], [31.1, -0.74, 21.96, "H 2.18", 0.75, 2.22], [37.4, -0.13, 17.49, "O 1.81", 1.68, 5.77], [40.0, 0.1, 14.88, "O 1.77", 3.17, 6.9], [77.0, 1.96, 5.5, "Si 2.35", 10.18, 9.33], [136.3, 3.03, 2.45, "O 2.38", 10.5, 11.63], [225.0, 3.13, 1.14, "H 2.55", 9.3, 12.34], [330.9, 1.05, 0.79, "H 2.31", 7.99, 11.8]]}}, "the_hardest_collision": {"about": "The step with the greatest force on the projectile, before anything had left. Its potential energy counts from the slab at rest and the projectile far away, and is a single point in each method on r²SCAN's structures.", "fs": 40.0, "depth_Å": 0.1, "nearest_atom": "O", "distance_Å": 1.77, "r²SCAN_force_eV_per_Å": 17.8, "the_projectile's_kinetic_energy_eV": 14.88, "potential_energy_eV": {"r²SCAN": 6.9, "r²SCAN+rVV10": 6.74, "PBEsol": 6.5, "RPBE": 7.57, "HSE06": 6.96}, "the_methods'_spread": "1.07 eV, which is 4% of the impact's energy"}, "afterwards": {"about": "The slab was relaxed in r²SCAN to forces of 0.05 eV/Å, which can leave a few tenths of an eV of strain. The lasting energy is that of this slab over the untouched slab's and the free projectile's. The other methods' are single points on r²SCAN's structures.", "lasting_energy_eV (negative is downhill)": {"r²SCAN": 3.16, "r²SCAN+rVV10": 3.04, "PBEsol": 2.91, "RPBE": 2.92}, "methods_on_its_sign": "they agree", "starting_places_with_no_like_atom_within_1_Å": "1 Si, 5 C, 2 O and 15 H", "the_projectile's_place": "4.09 0.08 -2.13", "the_furthest_moves_of_over_1_Å": ["H from -1.24 2.64 0.28 to -4.13 2.75 -1.78", "H from -0.97 1.34 1.47 to -2.81 3.05 -0.66", "H from -6.02 0.97 -0.46 to -7.60 1.34 2.20", "H from 1.79 1.00 0.39 to 1.21 3.75 0.55", "H from -2.76 2.08 -2.35 to -4.35 -0.13 -2.90", "C from -1.69 1.77 0.76 to -3.71 2.45 -0.82", "H from -4.16 1.91 -1.29 to -5.48 -0.22 -1.57", "H from -3.50 -1.64 -0.37 to -4.15 -0.01 1.43", "H from -2.55 2.13 1.35 to -4.43 2.70 -0.03", "H from -3.79 0.64 -2.47 to -4.23 -1.47 -1.73"]}, "starting_structure": {"about": "36 atoms at and beneath the first contact, relaxed in r²SCAN. All places are in Cartesian Å, with x and y from the aim, and z from the host's top. The line of flight crosses x = y = 0 at z = 4.13.", "cell": [[-0.184, 12.041, 0.0], [-12.048, 0.0, 0.0], [0.0, 0.0, 27.5]], "r²SCAN_gap_on_these_k-points_eV": 5.61, "atoms": ["H 2.47 -2.38 2.15", "H 2.47 1.60 1.92", "H -0.97 1.34 1.47", "H 3.10 -0.91 1.39", "H -2.55 2.13 1.35", "C 2.53 -1.82 1.20", "H -2.54 -1.37 1.10", "H 1.51 -1.52 0.93", "H -4.07 -0.50 0.86", "C 2.32 1.84 0.86", "H 1.65 2.71 0.80", "C -1.69 1.77 0.76", "H 1.79 1.00 0.39", "C -3.18 -0.88 0.35", "H -1.24 2.64 0.28", "Si 3.93 2.18 0.00", "Si 3.29 -2.89 -0.12", "H -3.50 -1.64 -0.37", "Si -2.29 0.53 -0.48", "H 1.27 -4.26 -0.55", "H 4.63 -0.11 -0.58", "O -0.91 -0.09 -1.25", "O 3.22 -2.06 -1.57", "H 0.00 1.30 -1.61", "O 3.63 2.48 -1.61", "C -3.34 1.35 -1.77", "O -0.80 4.18 -1.83", "O 0.66 1.96 -1.89", "H -2.76 2.08 -2.35", "H -3.79 0.64 -2.47", "O 0.76 -1.80 -2.51", "Si -0.66 -1.01 -2.56", "O -1.79 -2.16 -2.57", "Si 0.33 3.34 -2.63", "Si 2.31 -2.15 -2.90", "O -0.88 -0.07 -3.89"]}, "notes_on_the_results": {"doubts": ["The total energy rose by up to 1.32 eV (5% of the impact's energy)."]}, "run_times": ["r²SCAN relaxation in VASP (137 atoms): 3,667 s on 32 vCPUs (AMD EPYC).", "single points of a free atom or molecule in VASP, in several spin states (r²SCAN) (1 atoms): 32 s on 16 vCPUs (AMD EPYC).", "a leg of a r²SCAN trajectory in VASP, 2 runs (138 atoms): 4,391 to 7,261 s each on 32 vCPUs (AMD EPYC).", "r²SCAN relaxation in VASP, after an impact, 2 runs (138 atoms): 763 to 3,189 s each on 32 vCPUs (AMD EPYC).", "single points in VASP (r²SCAN, r²SCAN+rVV10, PBEsol, RPBE), 3 runs (137 to 138 atoms): 232 to 456 s each on 32 vCPUs (AMD EPYC, Intel Xeon).", "single points of a free atom or molecule in VASP, in several spin states (r²SCAN, r²SCAN+rVV10, PBEsol, RPBE) (1 atoms): 54 s on 16 vCPUs (AMD EPYC).", "r²SCAN single point in VASP, with Bader's charges by critic2 (137 atoms): 208 s on 32 vCPUs (Intel Xeon).", "single points in VASP (r²SCAN, HSE06), 2 runs (137 to 138 atoms): 674 to 777 s each on 32 vCPUs (AMD EPYC).", "single points of a free atom or molecule in VASP, in several spin states (r²SCAN, HSE06) (1 atoms): 52 s on 16 vCPUs (AMD EPYC)."]}